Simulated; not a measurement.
{"formula": "La6FeCl11", "space_group": "C2/m", "property": "altermagnetism and spin splitting", "method": {"name": "r²SCAN+rVV10", "program": "dft", "known_error": "Its classing of a given order agreed with a second analysis for all 137 antiferromagnets in our tests, so it is as sure as the calculated order and structure."}, "notes": ["The remaining notes are on the crystal's structure and ground state.", "Without a U, the gap in r²SCAN+rVV10 of a compound with moments on an open d shell can be several times too narrow.", "r²SCAN+rVV10 can choose the wrong magnetic order, or give one to a crystal that really has none."], "structure": {"cell": {"a": 10.4, "b": 12.881, "c": 7.407, "beta": 95.76}, "sites": [["La", "4i", 0.1825, 0, 0.2252], ["La", "8j", 0.1418, 0.1541, 0.7685], ["Fe", "2a", 0, 0, 0], ["Cl", "2c", 0, 0, 0.5], ["Cl", "4i", 0.3118, 0, 0.6291], ["Cl", "8j", 0.1223, 0.2187, 0.3598], ["Cl", "8j", 0.1499, 0.3564, 0.9408]], "relaxed_in": "r²SCAN+rVV10", "starting_structure": "a guess, made by putting other elements into another crystal's structure, and relaxing or resizing it with learned potentials"}, "values": {"is_altermagnet": false, "largest_spin_moment_within_a_sphere_μB": 0.72}, "ground_state": {"method": "r²SCAN+rVV10", "program": "dft", "energy_above_hull_meV_per_atom": 0, "magnetic_order": "antiferromagnetic"}, "notes_on_the_results": {"notes": ["In the calculated order, spins are opposed in all of the Fe–Fe pairs at 7.41 Å and in all at 8.28 Å. The real crystal's pattern can be another.", "It isn't an altermagnet, since a translation takes one spin's atoms to the other's, which makes the two spins' bands the same at every k-point. None of the orders that were searched is one."]}}